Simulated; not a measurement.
{"material": "Fm-3m YN(100) on Fm-3m Ba₂MgWO₆(100)", "family": "junctions of semiconductors and insulators", "design": {"substrate": "Ba2MgWO6", "film": "YN", "fit": 1}, "method": "One abrupt interface between two stoichiometric slabs in vacuum, at 0 K, with the film strained to the substrate. Indices are on the axes of each space group's standard setting. Each crystal was relaxed beforehand in r²SCAN+rVV10 in VASP. The learned potential PET-MAD ranked its faces and endings, and with D3 chose the arrangement, and but for magnetic metals and some other magnets set the film's thinning and inner displacements and each slab's far face, which DFT holds as they are. r²SCAN+rVV10 in our DFT code (PAW, 480 eV, dipole correction) relaxed up to 6 Å on each side of the interface, and the same atoms of each slab alone, for up to three pairs of endings. The values are those of the pair with the highest work of separation less the cost of its two cuts, which is the potential's less what the bare slabs gain in DFT. Band edges are those of the unstrained bulk crystals in HSE06, plus any spin–orbit shift from r²SCAN in VASP, lined up by the atoms' potentials in each slab's middle, and followed to the interface along any field there.", "check_against_measurements": {"summary": "The valence offsets were compared with published measurements on 103 pairs, whatever face was measured, and the conduction offsets on 40, many of them derived from measured gaps. They were 0.91 and 0.93 eV off (root mean square). Half of the valence offsets were within 0.38 eV, but 19 missed by over 1 eV, and the worst by 3.9 eV. Sorted afterwards, those with a face that is said to be made neutral by a partly filled plane, or with a warning of a field, did no better than predicting no change, and those with a gap of over 6 eV were about 1.2 eV off. The work and the dipole are unchecked. About a fifth of the library was added after this comparison: most of its magnets, ordered alloys and semimetals, every crystal of over 24 atoms, and those with Pr, Nd or a noble gas.", "properties": {"valence offset": {"bar": "missed, with a mean error in a change of 0.92 eV, against a bar of 0.35 and 1.76 for predicting no change", "least_change_taken_as_resolved": "0.95 eV"}, "conduction offset": {"bar": "missed, with a mean error in a change of 0.70 eV, against a bar of 0.35 and 1.42 for predicting no change", "least_change_taken_as_resolved": "0.95 eV"}}}, "known_limit": "Our DFT code often warns that a k-mesh, which is shifted off Γ, lacks the crystal's symmetry. For 107 bulk crystals with that warning, the HSE06 gaps were within 0.1 eV of VASP's. Its effect on the slabs is untested.", "warnings": ["Nothing tests how far the two crystals would react in time, or whether this interface could be grown. Other faces, endings or oxygen contents can give very different values."], "substrate": {"formula": "Ba2MgWO6", "space_group": "Fm-3m", "lattice_lengths_A": [8.076, 8.076, 8.076], "face": "(100)", "cells_in_the_ending": 1, "outer_planes_before_relaxing": "MgWO₄, Ba₂O₂ at 2.0 Å", "on_the_relaxed_bare_face": "each element's outermost atom lies at a depth of 0.0 Å for O, 0.0 Å for Mg, 0.2 Å for W and 2.0 Å for Ba", "hse06_gap_eV": 4.29, "r2scan_rvv10_gap_without_spin_orbit_coupling_eV": 3.31, "spin_orbit_coupling_included": true, "bare_ionisation_energy_eV": 7.36, "bare_electron_affinity_eV": 3.07}, "film": {"formula": "YN", "space_group": "Fm-3m", "lattice_lengths_A": [4.887, 4.887, 4.887], "face": "(100)", "cells_in_the_ending": 1, "outer_planes_before_relaxing": "YN, YN at 2.4 Å", "on_the_relaxed_bare_face": "each element's outermost atom lies at a depth of 0.0 Å for Y and 0.0 Å for N", "note": "The lattice lengths are the unstrained crystal's, and the bare levels the strained film's.", "hse06_gap_eV": 1.06, "r2scan_rvv10_gap_without_spin_orbit_coupling_eV": 0.55, "spin_orbit_coupling_included": true, "bare_ionisation_energy_eV": 4.54, "bare_electron_affinity_eV": 3.48}, "fit": "5 cells of YN(100) on 2 of Ba₂MgWO₆(100), with [031] along [001], in 65.2 Å² and 200 atoms; the film is strained by +4.5% and +4.5% in the plane and −1.8% along its normal", "values": {"valence_offset_eV": 1.46, "conduction_offset_eV": -1.76, "work_of_separation_J_per_m2": 1.6, "shortest_distance_across_A": 2.01, "interface_dipole_eV": -1.36, "alignment": "straddling (type I), with the lower conduction edge in YN and the higher valence edge in YN"}, "standard_errors": {}, "definitions": {"valence_offset_eV": "The film's valence edge less the substrate's.", "conduction_offset_eV": "The film's conduction edge less the substrate's.", "work_of_separation_J_per_m2": "The energy to part the interface into two relaxed slabs, with the film still strained.", "shortest_distance_across_A": "The shortest distance between an atom of the substrate and one of the film.", "interface_dipole_eV": "How far joining raises the film's levels against the substrate's, from where a common vacuum level puts them."}, "search": ["the learned potential PET-MAD, with D3's dispersion, relaxed 30 placings of 3 pairs of endings, and has a work of separation of 1.63 J/m² for this one", "Ba₂MgWO₆ ends, before relaxing and in one cell of its face, in MgWO₄, Ba₂O₂ at 2.0 Å", "YN ends, before relaxing and in one cell of its face, in YN, YN at 2.4 Å"], "other_endings": ["in the same DFT with Ba₂MgWO₆ ending in Ba₂O₂, MgWO₄ at 2.1 Å, which ranks 0.92 J/m² behind: valence offset +2.20 eV, conduction offset −1.02 eV, dipole +1.66 eV and work of separation 0.68 J/m², with a bare ionisation energy of 5.09 eV for Ba₂MgWO₆ and Y–O nearest across (its joined cell's furthest atom, of Y, moved 0.45 Å)", "in the same DFT with Ba₂MgWO₆ ending in BaO, MgWO₄ at 2.0 Å (the cut goes through a plane of Ba₂O₂, and leaves it partly filled, with BaO), which ranks 1.17 J/m² behind: valence offset +1.64 eV, conduction offset −1.59 eV, dipole +1.49 eV and work of separation 0.51 J/m², with a bare ionisation energy of 4.69 eV for Ba₂MgWO₆ and Y–O nearest across (its joined cell's furthest atom, of Y, moved 0.35 Å)"], "bonding": "shortest distance across 2.01 Å (N–W, the film's atom first); contacts within 1.17 times their covalent radii and 0.7 Å of both atoms' shortest: N–W 3.1 per nm² at 2.01 Å, Y–O 12.3 per nm² at 2.26–2.86 Å, N–Mg 3.1 per nm² at 2.47 Å, Y–Mg 3.1 per nm² at 2.94 Å", "structure": {"cell_A": [[5.71, 5.71, 0.0], [-5.71, 5.71, 0.0], [0.0, 0.0, 56.0]], "symbols": "O Ba Ba O Mg W O O O O O Ba Ba O Mg W O O O O O Ba Ba O Mg W O O O O O Ba Ba O Mg W O O O O O Ba Ba O Mg W O O O O O Ba Ba O Mg W O O O O O Ba Ba O Mg W O O O O O Ba Ba O Mg W O O O O O Ba Ba O Mg W O O O O O Ba Ba O Mg W O O O O Y N Y N Y N Y N Y N Y N Y N Y N Y N Y N Y N Y N Y N Y N Y N Y N Y N Y N Y N Y N Y N Y N Y N Y N Y N Y N Y N Y N Y N Y N Y N Y N Y N Y N Y N Y N Y N Y N Y N Y N Y N Y N Y N Y N Y N Y N Y N Y N Y N Y N", "substrate_atoms": 100, "positions_from_the_learned_potential_A": [[5.7, 5.71, 6.95], [0.0, 8.56, 7.14], [-2.85, 5.71, 7.14], [-2.85, 8.56, 7.16], [5.71, 5.71, 9.0], [2.86, 2.86, 9.09], [-1.5, 7.2, 9.09], [1.5, 4.21, 9.09], [-1.49, 9.92, 9.09], [-4.21, 7.2, 9.09], [-2.85, 8.57, 11.03], [-2.85, 5.71, 11.12], [0.0, 2.86, 11.12], [0.0, 11.42, 11.22], [-2.86, 8.57, 13.14], [-5.71, 5.71, 13.14], [1.36, 4.35, 13.14], [-1.36, 7.08, 13.14], [-4.35, 7.08, 13.14], [-1.36, 10.06, 13.14], [-5.71, 5.71, 15.07], [0.0, 2.86, 15.16], [-2.86, 5.71, 15.16], [2.86, 2.86, 15.24], [0.0, 0.0, 17.17], [2.86, 2.86, 17.17], [-1.49, 7.2, 17.17], [1.49, 4.22, 17.17], [4.22, 4.22, 17.17], [1.49, 1.49, 17.17], [2.86, 2.86, 19.1], [-2.86, 5.71, 19.19], [0.0, 2.86, 19.19], [0.0, 0.0, 19.28], [2.86, 2.87, 21.22], [-5.68, 5.69, 21.2], [1.33, 4.37, 21.23], [-1.38, 7.09, 21.2], [-4.32, 7.06, 21.21], [-1.34, 10.06, 21.23], [-5.58, 5.67, 23.14], [-0.0, 2.86, 23.15], [-2.86, 5.72, 23.24], [2.87, 2.98, 23.36], [-5.42, 5.8, 25.19], [2.73, 3.16, 25.3], [-1.75, 7.27, 25.39], [1.36, 4.42, 25.1], [4.28, 4.33, 25.29], [1.32, 1.83, 25.29], [-0.01, 5.71, 6.95], [0.0, 2.85, 7.14], [2.87, 5.71, 7.14], [2.86, 8.56, 7.16], [-0.0, 5.71, 9.0], [-2.85, 2.86, 9.09], [4.21, 7.2, 9.09], [1.5, 9.92, 9.09], [-1.49, 4.21, 9.09], [1.5, 7.2, 9.09], [-2.85, 2.86, 11.03], [2.86, 5.71, 11.12], [0.0, 8.57, 11.12], [0.0, 5.71, 11.22], [-2.86, 2.86, 13.14], [0.0, 5.71, 13.14], [1.36, 10.06, 13.14], [4.35, 7.08, 13.14], [1.36, 7.08, 13.14], [-1.36, 4.35, 13.14], [0.0, 5.71, 15.07], [-0.0, 8.57, 15.16], [2.86, 5.71, 15.16], [2.86, 8.57, 15.24], [0.0, 5.71, 17.17], [2.86, 8.57, 17.17], [-1.49, 1.49, 17.17], [1.49, 9.93, 17.17], [-1.49, 4.22, 17.17], [1.49, 7.2, 17.17], [2.86, 8.57, 19.1], [2.86, 5.71, 19.19], [0.0, 8.57, 19.19], [0.0, 5.71, 19.28], [2.84, 8.55, 21.22], [-0.03, 5.74, 21.2], [1.38, 10.03, 21.2], [-1.34, 1.34, 21.23], [1.34, 7.07, 21.23], [-1.39, 4.36, 21.21], [-0.14, 5.75, 23.14], [-0.0, 8.57, 23.37], [2.86, 5.71, 23.16], [2.84, 8.43, 23.36], [-0.29, 5.63, 25.18], [2.98, 8.26, 25.3], [4.35, 7.0, 25.11], [-3.96, 4.15, 25.39], [-1.32, 3.88, 25.3], [1.43, 7.09, 25.3], [-1.14, 5.14, 49.05], [-0.01, 2.85, 49.03], [-2.28, 7.43, 46.73], [-1.15, 5.14, 46.75], [-1.14, 5.14, 44.32], [-3.43, 4.0, 44.32], [-0.0, 2.86, 41.92], [-1.14, 5.14, 41.92], [-1.14, 5.14, 39.52], [1.14, 6.28, 39.52], [-2.28, 7.42, 37.13], [-1.14, 5.14, 37.13], [-1.14, 5.14, 34.73], [-3.43, 4.0, 34.73], [-2.28, 7.42, 32.33], [-1.14, 5.14, 32.33], [-1.07, 5.02, 29.88], [1.28, 6.32, 29.93], [-2.0, 7.23, 27.63], [-0.71, 5.31, 27.62], [2.28, 4.0, 49.05], [-2.29, 7.42, 49.03], [1.15, 6.28, 46.73], [2.27, 4.0, 46.75], [2.28, 4.0, 44.32], [-0.0, 2.86, 44.32], [-2.28, 7.42, 41.92], [2.28, 4.0, 41.92], [2.28, 4.0, 39.52], [4.57, 5.14, 39.52], [1.14, 6.28, 37.13], [2.28, 4.0, 37.13], [2.28, 4.0, 34.73], [-0.0, 2.86, 34.73], [1.14, 6.28, 32.33], [2.28, 4.0, 32.33], [2.29, 3.96, 29.92], [4.41, 5.13, 29.93], [1.18, 6.59, 27.55], [2.53, 3.49, 27.29], [3.43, 7.42, 49.05], [4.56, 5.14, 49.03], [-3.42, 4.0, 46.73], [3.42, 7.42, 46.75], [3.43, 7.42, 44.32], [1.14, 6.28, 44.32], [4.57, 5.14, 41.92], [3.43, 7.42, 41.92], [3.43, 7.42, 39.52], [-0.0, 2.86, 39.52], [-3.43, 4.0, 37.13], [3.43, 7.42, 37.13], [3.43, 7.42, 34.73], [1.14, 6.28, 34.73], [-3.43, 4.0, 32.33], [3.43, 7.42, 32.33], [3.43, 7.46, 29.91], [-0.01, 2.86, 29.93], [-3.72, 4.19, 27.63], [3.17, 7.93, 27.3], [-4.57, 6.28, 49.05], [-3.43, 4.0, 49.03], [0.01, 2.86, 46.73], [-4.58, 6.28, 46.75], [-4.57, 6.28, 44.32], [4.57, 5.14, 44.32], [-3.43, 4.0, 41.92], [-4.57, 6.28, 41.92], [-4.57, 6.28, 39.52], [-2.28, 7.42, 39.52], [-0.0, 2.86, 37.13], [-4.57, 6.28, 37.13], [-4.57, 6.28, 34.73], [4.57, 5.14, 34.73], [-0.0, 2.86, 32.33], [-4.57, 6.28, 32.33], [-4.64, 6.39, 29.88], [-2.33, 7.44, 29.96], [-0.0, 2.85, 27.01], [-5.0, 6.11, 27.61], [-0.0, 8.57, 49.05], [1.13, 6.28, 49.03], [4.57, 5.14, 46.73], [-0.01, 8.57, 46.75], [-0.0, 8.57, 44.32], [-2.28, 7.42, 44.32], [1.14, 6.28, 41.92], [-0.0, 8.57, 41.92], [-0.0, 8.57, 39.52], [-3.43, 4.0, 39.52], [4.57, 5.14, 37.13], [-0.0, 8.57, 37.13], [-0.0, 8.57, 34.73], [-2.28, 7.42, 34.73], [4.57, 5.14, 32.33], [-0.0, 8.57, 32.33], [0.01, 8.56, 30.04], [-3.4, 4.01, 29.96], [4.52, 4.83, 27.54], [-0.01, 8.57, 27.82]], "relaxed_positions_A": [[5.7, 5.71, 6.95], [0.0, 8.56, 7.14], [-2.85, 5.71, 7.14], [-2.85, 8.56, 7.16], [5.71, 5.71, 9.0], [2.86, 2.86, 9.09], [-1.5, 7.2, 9.09], [1.5, 4.21, 9.09], [-1.49, 9.92, 9.09], [-4.21, 7.2, 9.09], [-2.85, 8.57, 11.03], [-2.85, 5.71, 11.12], [0.0, 2.86, 11.12], [0.0, 11.42, 11.22], [-2.86, 8.57, 13.14], [-5.71, 5.71, 13.14], [1.36, 4.35, 13.14], [-1.36, 7.08, 13.14], [-4.35, 7.08, 13.14], [-1.36, 10.06, 13.14], [-5.71, 5.71, 15.07], [0.0, 2.86, 15.16], [-2.86, 5.71, 15.16], [2.86, 2.86, 15.24], [0.0, 0.0, 17.17], [2.86, 2.86, 17.17], [-1.49, 7.2, 17.17], [1.49, 4.22, 17.17], [4.22, 4.22, 17.17], [1.49, 1.49, 17.17], [2.86, 2.86, 19.1], [-2.86, 5.71, 19.19], [0.0, 2.86, 19.19], [0.0, 0.0, 19.28], [2.86, 2.87, 21.24], [-5.68, 5.68, 21.21], [1.34, 4.37, 21.23], [-1.38, 7.1, 21.19], [-4.32, 7.06, 21.21], [-1.34, 10.06, 21.22], [-5.57, 5.66, 23.15], [-0.0, 2.86, 23.15], [-2.86, 5.71, 23.26], [2.87, 2.98, 23.36], [-5.42, 5.79, 25.19], [2.72, 3.16, 25.32], [-1.77, 7.27, 25.39], [1.36, 4.42, 25.08], [4.27, 4.32, 25.3], [1.31, 1.83, 25.29], [-0.01, 5.71, 6.95], [0.0, 2.85, 7.14], [2.87, 5.71, 7.14], [2.86, 8.56, 7.16], [-0.0, 5.71, 9.0], [-2.85, 2.86, 9.09], [4.21, 7.2, 9.09], [1.5, 9.92, 9.09], [-1.49, 4.21, 9.09], [1.5, 7.2, 9.09], [-2.85, 2.86, 11.03], [2.86, 5.71, 11.12], [0.0, 8.57, 11.12], [0.0, 5.71, 11.22], [-2.86, 2.86, 13.14], [0.0, 5.71, 13.14], [1.36, 10.06, 13.14], [4.35, 7.08, 13.14], [1.36, 7.08, 13.14], [-1.36, 4.35, 13.14], [0.0, 5.71, 15.07], [0.0, 8.57, 15.16], [2.86, 5.71, 15.16], [2.86, 8.57, 15.24], [0.0, 5.71, 17.17], [2.86, 8.57, 17.17], [-1.49, 1.49, 17.17], [1.49, 9.93, 17.17], [-1.49, 4.22, 17.17], [1.49, 7.2, 17.17], [2.86, 8.57, 19.1], [2.86, 5.71, 19.19], [0.0, 8.57, 19.19], [0.0, 5.71, 19.28], [2.85, 8.55, 21.24], [-0.03, 5.74, 21.21], [1.38, 10.03, 21.19], [-1.34, 1.34, 21.23], [1.34, 7.07, 21.23], [-1.39, 4.36, 21.21], [-0.14, 5.76, 23.15], [-0.0, 8.57, 23.4], [2.86, 5.71, 23.16], [2.85, 8.44, 23.36], [-0.29, 5.63, 25.19], [2.99, 8.26, 25.32], [4.35, 7.0, 25.09], [-3.94, 4.15, 25.39], [-1.31, 3.88, 25.3], [1.43, 7.1, 25.3], [-1.14, 5.14, 49.04], [-0.01, 2.85, 49.02], [-2.28, 7.43, 46.72], [-1.15, 5.14, 46.74], [-1.14, 5.14, 44.31], [-3.43, 4.0, 44.31], [-0.0, 2.86, 41.91], [-1.14, 5.14, 41.91], [-1.14, 5.14, 39.51], [1.14, 6.28, 39.51], [-2.29, 7.42, 37.12], [-1.14, 5.14, 37.12], [-1.14, 5.14, 34.72], [-3.43, 4.0, 34.72], [-2.29, 7.42, 32.32], [-1.14, 5.14, 32.32], [-1.06, 5.02, 29.89], [1.28, 6.32, 29.93], [-1.99, 7.22, 27.64], [-0.7, 5.32, 27.61], [2.28, 4.0, 49.04], [-2.29, 7.42, 49.02], [1.15, 6.28, 46.72], [2.27, 4.0, 46.74], [2.28, 4.0, 44.31], [-0.0, 2.86, 44.31], [-2.29, 7.42, 41.91], [2.28, 4.0, 41.91], [2.28, 4.0, 39.51], [4.57, 5.14, 39.51], [1.14, 6.28, 37.12], [2.28, 4.0, 37.12], [2.28, 4.0, 34.72], [-0.0, 2.86, 34.72], [1.14, 6.28, 32.32], [2.28, 4.0, 32.32], [2.29, 3.96, 29.92], [4.42, 5.12, 29.93], [1.19, 6.59, 27.55], [2.53, 3.49, 27.29], [3.43, 7.42, 49.04], [4.56, 5.14, 49.02], [-3.42, 4.0, 46.72], [3.42, 7.42, 46.74], [3.43, 7.42, 44.31], [1.14, 6.28, 44.31], [4.57, 5.14, 41.91], [3.43, 7.42, 41.91], [3.43, 7.42, 39.51], [-0.0, 2.86, 39.51], [-3.43, 4.0, 37.12], [3.43, 7.42, 37.12], [3.43, 7.42, 34.72], [1.14, 6.28, 34.72], [-3.43, 4.0, 32.32], [3.43, 7.42, 32.32], [3.42, 7.45, 29.92], [-0.0, 2.86, 29.91], [-3.72, 4.2, 27.64], [3.18, 7.93, 27.29], [-4.57, 6.28, 49.04], [-3.43, 4.0, 49.02], [0.01, 2.86, 46.72], [-4.58, 6.28, 46.74], [-4.57, 6.28, 44.31], [4.57, 5.14, 44.31], [-3.43, 4.0, 41.91], [-4.57, 6.28, 41.91], [-4.57, 6.28, 39.51], [-2.29, 7.42, 39.51], [-0.0, 2.86, 37.12], [-4.57, 6.28, 37.12], [-4.57, 6.28, 34.72], [4.57, 5.14, 34.72], [-0.0, 2.86, 32.32], [-4.57, 6.28, 32.32], [-4.65, 6.4, 29.89], [-2.33, 7.43, 29.95], [-0.0, 2.85, 27.04], [-5.02, 6.11, 27.61], [-0.0, 8.57, 49.04], [1.13, 6.28, 49.02], [4.57, 5.14, 46.72], [-0.01, 8.57, 46.74], [-0.0, 8.57, 44.31], [-2.29, 7.42, 44.31], [1.14, 6.28, 41.91], [-0.0, 8.57, 41.91], [-0.0, 8.57, 39.51], [-3.43, 4.0, 39.51], [4.57, 5.14, 37.12], [-0.0, 8.57, 37.12], [-0.0, 8.57, 34.72], [-2.29, 7.42, 34.72], [4.57, 5.14, 32.32], [-0.0, 8.57, 32.32], [0.0, 8.56, 30.04], [-3.39, 4.01, 29.95], [4.52, 4.83, 27.54], [-0.0, 8.57, 27.81]], "largest_force_eV_per_A": 0.045}, "notes_on_the_results": {"warnings": ["In the slab of YN, the elements' potentials have shifted from the bulk's by amounts that differ by 0.34 eV, and their mean places its edges."]}, "run_times": ["structure search with the learned potential PET-MAD and D3 (200 atoms): 506 s on 16 vCPUs (AMD EPYC).", "r²SCAN+rVV10 potentials and edges of a bulk crystal in our DFT code, 2 runs (2 to 10 atoms): 4 to 14 s each on 16 vCPUs (AMD EPYC).", "HSE06 band edges of a bulk crystal in our DFT code, 2 runs (2 to 10 atoms): 5 to 14 s each on 16 vCPUs (AMD EPYC).", "r²SCAN+rVV10 relaxation of a slab in our DFT code, 7 runs (100 to 200 atoms): 67 to 1,077 s each on 16 vCPUs (Intel Xeon).", "r²SCAN+rVV10 single point of a slab in our DFT code, 3 runs (200 atoms): 270 to 308 s each on 60 vCPUs (Intel Xeon).", "r²SCAN+rVV10 single point of a slab in our DFT code, 4 runs (100 atoms): 93 to 217 s each on 16 vCPUs (Intel Xeon)."]}